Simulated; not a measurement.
{"material": "Pnna GeAsSe(001) on Aea2 Si₂CN₄(100)", "family": "junctions of semiconductors and insulators", "design": {"substrate": "Si2CN4", "film": "GeAsSe", "fit": 1}, "method": "One abrupt interface between two stoichiometric slabs in vacuum, at 0 K, with the film strained to the substrate. Indices are on the axes of each space group's standard setting. Each crystal was relaxed beforehand in r²SCAN+rVV10 in VASP. The learned potential PET-MAD ranked its faces and endings, and with D3 chose the arrangement, and but for magnetic metals and some other magnets set the film's thinning and inner displacements and each slab's far face, which DFT holds as they are. r²SCAN+rVV10 in our DFT code (PAW, 480 eV, dipole correction) relaxed up to 6 Å on each side of the interface, and the same atoms of each slab alone, for up to three pairs of endings. The values are those of the pair with the highest work of separation less the cost of its two cuts, which is the potential's less what the bare slabs gain in DFT. Band edges are those of the unstrained bulk crystals in HSE06, plus any spin–orbit shift from r²SCAN in VASP, lined up by the atoms' potentials in each slab's middle, and followed to the interface along any field there.", "check_against_measurements": {"summary": "The valence offsets were compared with published measurements on 103 pairs, whatever face was measured, and the conduction offsets on 40, many of them derived from measured gaps. They were 0.91 and 0.93 eV off (root mean square). Half of the valence offsets were within 0.38 eV, but 19 missed by over 1 eV, and the worst by 3.9 eV. Sorted afterwards, those with a face that is said to be made neutral by a partly filled plane, or with a warning of a field, did no better than predicting no change, and those with a gap of over 6 eV were about 1.2 eV off. The work and the dipole are unchecked. About a fifth of the library was added after this comparison: most of its magnets, ordered alloys and semimetals, every crystal of over 24 atoms, and those with Pr, Nd or a noble gas.", "properties": {"valence offset": {"bar": "missed, with a mean error in a change of 0.92 eV, against a bar of 0.35 and 1.76 for predicting no change", "least_change_taken_as_resolved": "0.95 eV"}, "conduction offset": {"bar": "missed, with a mean error in a change of 0.70 eV, against a bar of 0.35 and 1.42 for predicting no change", "least_change_taken_as_resolved": "0.95 eV"}}}, "known_limit": "Our DFT code often warns that a k-mesh, which is shifted off Γ, lacks the crystal's symmetry. For 107 bulk crystals with that warning, the HSE06 gaps were within 0.1 eV of VASP's. Its effect on the slabs is untested.", "warnings": ["Nothing tests whether the two crystals would react, or whether this interface could be grown. Other faces, endings or oxygen contents can give very different values."], "caution": "Some of these results are doubtful; see the notes after them.", "substrate": {"formula": "Si2CN4", "space_group": "Aea2", "lattice_lengths_A": [5.447, 13.937, 4.835], "face": "(100)", "cells_in_the_ending": 1, "outer_planes_before_relaxing": "SiN, CN₂ at 0.7 Å, SiN at 1.3 Å, SiN at 2.8 Å", "hse06_gap_eV": 5.77, "r2scan_rvv10_gap_without_spin_orbit_coupling_eV": 4.9, "spin_orbit_coupling_included": false, "bare_ionisation_energy_eV": 7.69, "bare_electron_affinity_eV": 1.92}, "film": {"formula": "GeAsSe", "space_group": "Pnna", "lattice_lengths_A": [5.091, 10.189, 11.843], "face": "(001)", "cells_in_the_ending": 1, "outer_planes_before_relaxing": "As₂Se₂, Ge₃ at 1.6 Å, Ge at 1.8 Å", "note": "The lattice lengths are the unstrained crystal's, and the bare levels the strained film's.", "hse06_gap_eV": 2.28, "r2scan_rvv10_gap_without_spin_orbit_coupling_eV": 1.83, "spin_orbit_coupling_included": true, "bare_ionisation_energy_eV": 5.99, "bare_electron_affinity_eV": 3.71}, "fit": "2 cells of GeAsSe(001) on 3 of Si₂CN₄(100), with [010] along [01-3], in 101.1 Å² and 243 atoms; the film is strained by +0.7% and −3.2% in the plane and +1.4% along its normal", "values": {"valence_offset_eV": 1.35, "conduction_offset_eV": -2.14, "work_of_separation_J_per_m2": 0.27, "shortest_distance_across_A": 1.86, "interface_dipole_eV": -0.35, "alignment": "straddling (type I), with the lower conduction edge in GeAsSe and the higher valence edge in GeAsSe"}, "standard_errors": {}, "definitions": {"valence_offset_eV": "The film's valence edge less the substrate's.", "conduction_offset_eV": "The film's conduction edge less the substrate's.", "work_of_separation_J_per_m2": "The energy to part the interface into two relaxed slabs, with the film still strained.", "shortest_distance_across_A": "The shortest distance between an atom of the substrate and one of the film.", "interface_dipole_eV": "How far joining raises the film's levels against the substrate's, from where a common vacuum level puts them."}, "search": ["the learned potential PET-MAD, with D3's dispersion, relaxed 32 placings, and has a work of separation of 0.32 J/m² for this one", "Si₂CN₄ ends, before relaxing and in one cell of its face, in SiN, CN₂ at 0.7 Å, SiN at 1.3 Å, SiN at 2.8 Å", "GeAsSe ends, before relaxing and in one cell of its face, in As₂Se₂, Ge₃ at 1.6 Å, Ge at 1.8 Å"], "other_endings": [], "bonding": "shortest distance across 1.86 Å (As–N, the film's atom first); contacts within 1.17 times their covalent radii and 0.7 Å of both atoms' shortest: As–N 2.0 per nm² at 1.86–1.95 Å, Se–Si 2.0 per nm² at 2.27–2.35 Å, As–Si 1.0 per nm² at 2.50 Å", "structure": {"cell_A": [[7.253, 6.968, 0.0], [-7.253, 6.968, 0.0], [0.0, 0.0, 56.0]], "symbols": "N Si N C N Si N N Si N C N Si N N Si N C N Si N N Si N C N Si N N Si N C N Si N N Si N C N Si N N Si N C N Si N N Si N C N Si N N Si N C N Si N N Si N C N Si N N Si N C N Si N N Si N C N Si N N Si N C N Si N N Si N C N Si N N Si N C N Si N N Si N C N Si N N Si N C N Si N N Si N C N Si N N Si N C N Si N N Si N C N Si N N Si N C N Si N Se Se As As Ge Ge Ge Ge As As Se Se Se Se As As Ge Ge Ge Ge As As Se Se Se Se As As Ge Ge Ge Ge As As Se Se Se Se As As Ge Ge Ge Ge As As Se Se Se Se As As Ge Ge Ge Ge As As Se Se Se Se As As Ge Ge Ge Ge As As Se Se Se Se As As Ge Ge Ge Ge As As Se Se Se Se As As Ge Ge Ge Ge As As Se Se", "substrate_atoms": 147, "positions_from_the_learned_potential_A": [[1.68, 9.65, 7.54], [0.19, 9.3, 8.03], [-0.53, 7.8, 7.96], [-0.29, 6.6, 7.99], [-4.99, 5.42, 8.02], [2.4, 10.76, 8.55], [-0.75, 10.46, 8.83], [1.68, 10.71, 10.17], [0.0, 11.07, 10.29], [-0.27, 12.73, 10.47], [2.2, 6.93, 10.77], [2.19, 8.1, 11.06], [2.42, 9.76, 11.39], [-0.75, 10.16, 11.55], [1.68, 10.14, 12.91], [0.01, 9.78, 13.06], [-0.27, 8.16, 13.44], [-0.24, 6.97, 13.59], [-5.11, 5.77, 13.73], [2.42, 11.12, 14.11], [-0.74, 10.77, 14.27], [1.68, 10.77, 15.63], [0.01, 11.12, 15.78], [-0.27, 12.74, 16.17], [2.18, 6.97, 16.31], [2.14, 8.16, 16.45], [2.42, 9.78, 16.83], [-0.74, 10.14, 16.99], [1.68, 10.14, 18.35], [0.01, 9.78, 18.51], [-0.27, 8.16, 18.89], [-0.24, 6.97, 19.03], [-5.11, 5.77, 19.17], [2.42, 11.12, 19.56], [-0.74, 10.77, 19.71], [1.68, 10.76, 21.07], [0.01, 11.12, 21.22], [-0.26, 12.73, 21.65], [2.22, 6.94, 21.75], [2.25, 8.14, 21.86], [2.44, 9.77, 22.24], [-0.74, 10.12, 22.41], [1.66, 10.12, 23.75], [0.01, 9.7, 23.89], [-0.21, 8.06, 24.15], [-0.31, 6.91, 24.48], [-4.71, 5.82, 24.04], [2.43, 11.27, 24.75], [-0.67, 10.66, 25.18], [-3.15, 9.65, 7.54], [-4.64, 9.3, 8.03], [-5.37, 7.8, 7.96], [-5.12, 6.6, 7.99], [4.68, 5.42, 8.02], [-2.44, 10.76, 8.55], [1.66, 3.5, 8.83], [-3.16, 10.71, 10.17], [2.42, 4.1, 10.29], [2.15, 5.76, 10.47], [-2.63, 6.93, 10.77], [-2.65, 8.1, 11.06], [-2.41, 9.76, 11.39], [1.67, 3.19, 11.55], [-3.15, 10.14, 12.91], [2.42, 2.82, 13.06], [-5.11, 8.16, 13.44], [-5.08, 6.97, 13.59], [4.56, 5.77, 13.73], [-2.41, 11.12, 14.11], [1.68, 3.8, 14.27], [-3.15, 10.77, 15.63], [2.42, 4.15, 15.78], [2.14, 5.77, 16.17], [-2.66, 6.97, 16.31], [-2.69, 8.16, 16.45], [-2.41, 9.78, 16.83], [1.68, 3.17, 16.99], [-3.15, 10.14, 18.35], [2.42, 2.82, 18.51], [-5.11, 8.16, 18.89], [-5.08, 6.97, 19.03], [4.56, 5.77, 19.17], [-2.41, 11.12, 19.56], [1.68, 3.8, 19.71], [-3.16, 10.78, 21.08], [2.41, 4.13, 21.22], [2.13, 5.75, 21.66], [-2.63, 6.98, 21.71], [-2.72, 8.17, 21.88], [-2.41, 9.78, 22.25], [1.69, 3.09, 22.38], [-3.11, 10.12, 23.8], [2.43, 2.9, 23.95], [-5.06, 8.19, 24.33], [-4.87, 7.02, 24.19], [4.82, 5.75, 24.65], [-2.34, 11.08, 24.99], [1.78, 4.0, 24.99], [-0.73, 2.68, 7.54], [-2.22, 2.33, 8.03], [4.3, 7.8, 7.96], [4.55, 6.6, 7.99], [-0.15, 5.42, 8.02], [-0.02, 3.79, 8.55], [-3.17, 3.5, 8.83], [-0.74, 3.74, 10.17], [-2.42, 4.1, 10.29], [-2.69, 5.76, 10.47], [7.04, 6.93, 10.77], [-0.23, 1.13, 11.06], [0.0, 2.79, 11.39], [-3.16, 3.19, 11.55], [-0.74, 3.17, 12.91], [-2.41, 2.82, 13.06], [4.56, 8.16, 13.44], [4.59, 6.97, 13.59], [-0.27, 5.77, 13.73], [0.01, 4.15, 14.11], [-3.15, 3.8, 14.27], [-0.74, 3.8, 15.63], [-2.41, 4.15, 15.78], [-2.69, 5.77, 16.17], [7.01, 6.97, 16.31], [-0.27, 1.2, 16.45], [0.01, 2.82, 16.83], [-3.15, 3.17, 16.99], [-0.74, 3.17, 18.35], [-2.41, 2.82, 18.51], [4.56, 8.16, 18.89], [4.59, 6.97, 19.03], [-0.27, 5.77, 19.17], [0.01, 4.15, 19.56], [-3.15, 3.8, 19.71], [-0.73, 3.78, 21.09], [-2.4, 4.16, 21.23], [-2.61, 5.79, 21.56], [7.0, 6.95, 21.8], [-0.32, 1.17, 21.98], [0.0, 2.8, 22.31], [-3.17, 3.25, 22.5], [-0.76, 3.2, 23.85], [-2.43, 2.81, 24.0], [4.62, 8.11, 24.21], [4.72, 6.93, 24.4], [-0.5, 5.76, 24.81], [0.16, 4.21, 24.92], [-3.34, 3.58, 25.3], [-2.38, 9.37, 48.46], [1.31, 1.51, 48.46], [4.9, 8.41, 48.19], [4.91, 5.95, 48.19], [-4.16, 8.92, 46.98], [-0.37, 1.8, 46.8], [2.92, 5.59, 46.79], [-0.54, 12.41, 46.58], [0.04, 3.7, 45.35], [2.51, 3.69, 45.35], [-1.02, 10.68, 45.08], [-0.05, 0.2, 45.08], [-1.89, 1.93, 42.38], [4.44, 5.46, 42.38], [-2.93, 8.91, 42.15], [1.86, 1.96, 42.14], [4.9, 7.18, 40.86], [-2.5, 10.8, 40.69], [-5.82, 7.03, 40.68], [1.28, 3.69, 40.52], [-0.54, 11.17, 39.25], [6.72, 6.67, 39.25], [-0.5, 3.22, 39.03], [3.05, 4.18, 39.04], [-2.39, 9.4, 36.38], [1.32, 1.48, 36.39], [4.91, 8.42, 36.16], [4.9, 5.95, 36.16], [-4.17, 8.92, 34.9], [-0.38, 1.81, 34.74], [2.93, 5.58, 34.73], [-0.54, 12.4, 34.55], [0.04, 3.7, 33.27], [2.5, 3.69, 33.27], [-1.0, 10.68, 33.04], [-0.08, 0.19, 33.04], [-1.67, 1.63, 30.01], [4.35, 5.39, 30.07], [-2.92, 8.78, 30.39], [1.91, 2.06, 30.03], [5.05, 6.94, 28.39], [-2.06, 10.47, 28.91], [-5.78, 7.19, 28.46], [1.76, 4.06, 28.59], [0.52, 11.53, 26.33], [6.99, 6.95, 26.71], [-0.11, 3.23, 27.08], [-3.38, 10.42, 26.91], [1.24, 5.88, 48.46], [-2.31, 4.99, 48.46], [1.27, 11.89, 48.19], [1.28, 9.43, 48.19], [-0.54, 5.44, 46.98], [-3.99, 5.28, 46.8], [-0.7, 9.08, 46.79], [3.09, 8.92, 46.58], [-3.59, 7.19, 45.35], [-1.11, 7.17, 45.35], [2.6, 7.2, 45.08], [-3.68, 3.68, 45.08], [-5.52, 5.41, 42.38], [0.82, 8.94, 42.38], [0.7, 5.43, 42.15], [-1.77, 5.44, 42.14], [1.28, 10.66, 40.86], [1.12, 7.32, 40.69], [-2.19, 3.55, 40.68], [-2.35, 7.18, 40.52], [3.09, 7.69, 39.25], [3.1, 10.16, 39.25], [-4.12, 6.71, 39.03], [-0.57, 7.66, 39.04], [1.24, 5.92, 36.38], [-2.31, 4.96, 36.39], [1.28, 11.9, 36.16], [1.27, 9.43, 36.16], [-0.54, 5.44, 34.9], [-4.0, 5.29, 34.74], [-0.7, 9.06, 34.73], [3.09, 8.92, 34.55], [-3.59, 7.19, 33.27], [-1.12, 7.17, 33.27], [2.62, 7.2, 33.04], [-3.7, 3.68, 33.04], [1.0, 12.61, 30.18], [1.69, 9.34, 30.07], [0.76, 5.57, 30.3], [-1.67, 5.22, 30.19], [0.37, 10.79, 28.8], [1.32, 7.4, 28.74], [-1.97, 3.43, 28.54], [-2.27, 7.07, 28.79], [3.11, 7.42, 26.99], [3.34, 9.93, 27.04], [-3.89, 6.49, 27.19], [-0.56, 7.89, 27.38]], "relaxed_positions_A": [[1.68, 9.65, 7.54], [0.19, 9.3, 8.03], [-0.53, 7.8, 7.96], [-0.29, 6.6, 7.99], [-4.99, 5.42, 8.02], [2.4, 10.76, 8.55], [-0.75, 10.46, 8.83], [1.68, 10.71, 10.17], [0.0, 11.07, 10.29], [-0.27, 12.73, 10.47], [2.2, 6.93, 10.77], [2.19, 8.1, 11.06], [2.42, 9.76, 11.39], [-0.75, 10.16, 11.55], [1.68, 10.14, 12.91], [0.01, 9.78, 13.06], [-0.27, 8.16, 13.44], [-0.24, 6.97, 13.59], [-5.11, 5.77, 13.73], [2.42, 11.12, 14.11], [-0.74, 10.77, 14.27], [1.68, 10.77, 15.63], [0.01, 11.12, 15.78], [-0.27, 12.74, 16.17], [2.18, 6.97, 16.31], [2.14, 8.16, 16.45], [2.42, 9.78, 16.83], [-0.74, 10.14, 16.99], [1.68, 10.14, 18.35], [0.01, 9.78, 18.51], [-0.27, 8.16, 18.89], [-0.24, 6.97, 19.03], [-5.11, 5.77, 19.17], [2.42, 11.12, 19.56], [-0.74, 10.77, 19.71], [1.68, 10.77, 21.07], [0.01, 11.12, 21.23], [-0.27, 12.73, 21.65], [2.21, 6.95, 21.74], [2.24, 8.15, 21.82], [2.44, 9.77, 22.24], [-0.74, 10.11, 22.41], [1.65, 10.11, 23.75], [0.01, 9.7, 23.89], [-0.25, 8.06, 24.17], [-0.34, 6.91, 24.48], [-4.66, 5.8, 24.08], [2.45, 11.24, 24.77], [-0.64, 10.69, 25.17], [-3.15, 9.65, 7.54], [-4.64, 9.3, 8.03], [-5.37, 7.8, 7.96], [-5.12, 6.6, 7.99], [4.68, 5.42, 8.02], [-2.44, 10.76, 8.55], [1.66, 3.5, 8.83], [-3.16, 10.71, 10.17], [2.42, 4.1, 10.29], [2.15, 5.76, 10.47], [-2.63, 6.93, 10.77], [-2.65, 8.1, 11.06], [-2.41, 9.76, 11.39], [1.67, 3.19, 11.55], [-3.15, 10.14, 12.91], [2.42, 2.82, 13.06], [-5.11, 8.16, 13.44], [-5.08, 6.97, 13.59], [4.56, 5.77, 13.73], [-2.41, 11.12, 14.11], [1.68, 3.8, 14.27], [-3.15, 10.77, 15.63], [2.42, 4.15, 15.78], [2.14, 5.77, 16.17], [-2.66, 6.97, 16.31], [-2.69, 8.16, 16.45], [-2.41, 9.78, 16.83], [1.68, 3.17, 16.99], [-3.15, 10.14, 18.35], [2.42, 2.82, 18.51], [-5.11, 8.16, 18.89], [-5.08, 6.97, 19.03], [4.56, 5.77, 19.17], [-2.41, 11.12, 19.56], [1.68, 3.8, 19.71], [-3.16, 10.78, 21.08], [2.41, 4.13, 21.23], [2.12, 5.75, 21.65], [-2.65, 6.98, 21.72], [-2.73, 8.17, 21.88], [-2.42, 9.78, 22.27], [1.69, 3.1, 22.39], [-3.11, 10.14, 23.81], [2.42, 2.9, 23.96], [-5.05, 8.18, 24.3], [-4.84, 7.0, 24.2], [4.77, 5.73, 24.79], [-2.34, 11.04, 25.05], [1.75, 3.96, 25.02], [-0.73, 2.68, 7.54], [-2.22, 2.33, 8.03], [4.3, 7.8, 7.96], [4.55, 6.6, 7.99], [-0.15, 5.42, 8.02], [-0.02, 3.79, 8.55], [-3.17, 3.5, 8.83], [-0.74, 3.74, 10.17], [-2.42, 4.1, 10.29], [-2.69, 5.76, 10.47], [7.04, 6.93, 10.77], [-0.23, 1.13, 11.06], [0.0, 2.79, 11.39], [-3.16, 3.19, 11.55], [-0.74, 3.17, 12.91], [-2.41, 2.82, 13.06], [4.56, 8.16, 13.44], [4.59, 6.97, 13.59], [-0.27, 5.77, 13.73], [0.01, 4.15, 14.11], [-3.15, 3.8, 14.27], [-0.74, 3.8, 15.63], [-2.41, 4.15, 15.78], [-2.69, 5.77, 16.17], [7.01, 6.97, 16.31], [-0.27, 1.2, 16.45], [0.01, 2.82, 16.83], [-3.15, 3.17, 16.99], [-0.74, 3.17, 18.35], [-2.41, 2.82, 18.51], [4.56, 8.16, 18.89], [4.59, 6.97, 19.03], [-0.27, 5.77, 19.17], [0.01, 4.15, 19.56], [-3.15, 3.8, 19.71], [-0.73, 3.78, 21.08], [-2.4, 4.16, 21.24], [-2.63, 5.8, 21.55], [6.99, 6.96, 21.79], [-0.33, 1.18, 21.95], [-0.0, 2.8, 22.31], [-3.17, 3.24, 22.5], [-0.77, 3.18, 23.85], [-2.43, 2.77, 24.01], [4.62, 8.05, 24.17], [4.7, 6.89, 24.46], [-0.5, 5.75, 24.8], [0.13, 4.18, 24.96], [-3.35, 3.5, 25.32], [-2.49, 9.41, 48.48], [1.21, 1.55, 48.48], [4.8, 8.45, 48.21], [4.81, 5.99, 48.21], [-4.27, 8.96, 46.99], [-0.47, 1.84, 46.81], [2.82, 5.63, 46.81], [-0.64, 12.45, 46.6], [-0.06, 3.74, 45.37], [2.41, 3.73, 45.36], [-1.12, 10.72, 45.1], [-0.15, 0.24, 45.1], [-1.99, 1.97, 42.39], [4.34, 5.5, 42.39], [-3.03, 8.95, 42.16], [1.76, 2.0, 42.16], [4.8, 7.22, 40.87], [-2.61, 10.84, 40.7], [-5.92, 7.07, 40.7], [1.17, 3.73, 40.54], [-0.64, 11.21, 39.27], [6.62, 6.71, 39.27], [-0.6, 3.26, 39.05], [2.95, 4.22, 39.05], [-2.49, 9.44, 36.4], [1.21, 1.52, 36.4], [4.81, 8.46, 36.18], [4.8, 5.99, 36.18], [-4.27, 8.96, 34.92], [-0.48, 1.85, 34.75], [2.83, 5.62, 34.75], [-0.64, 12.44, 34.57], [-0.07, 3.74, 33.29], [2.4, 3.73, 33.29], [-1.11, 10.72, 33.05], [-0.18, 0.23, 33.05], [-1.71, 1.67, 30.0], [4.34, 5.4, 30.07], [-3.03, 8.8, 30.4], [1.83, 2.21, 29.92], [5.03, 6.97, 28.41], [-2.05, 10.47, 28.96], [-5.81, 7.25, 28.47], [1.81, 4.26, 28.36], [0.53, 11.53, 26.35], [6.97, 6.96, 26.74], [-0.21, 3.28, 27.1], [-3.25, 10.13, 26.92], [1.14, 5.92, 48.48], [-2.42, 5.03, 48.48], [1.17, 11.93, 48.21], [1.18, 9.47, 48.21], [-0.64, 5.48, 46.99], [-4.1, 5.32, 46.81], [-0.81, 9.12, 46.81], [2.99, 8.96, 46.6], [-3.69, 7.23, 45.37], [-1.22, 7.21, 45.36], [2.5, 7.24, 45.1], [-3.78, 3.72, 45.1], [-5.62, 5.45, 42.39], [0.72, 8.98, 42.39], [0.6, 5.47, 42.16], [-1.87, 5.48, 42.16], [1.18, 10.7, 40.87], [1.02, 7.36, 40.7], [-2.29, 3.59, 40.7], [-2.45, 7.22, 40.54], [2.98, 7.73, 39.27], [3.0, 10.2, 39.27], [-4.23, 6.75, 39.05], [-0.67, 7.7, 39.05], [1.14, 5.96, 36.4], [-2.41, 5.0, 36.4], [1.18, 11.94, 36.18], [1.17, 9.47, 36.18], [-0.64, 5.48, 34.92], [-4.11, 5.33, 34.75], [-0.8, 9.1, 34.75], [2.99, 8.96, 34.57], [-3.69, 7.23, 33.29], [-1.22, 7.21, 33.29], [2.52, 7.24, 33.05], [-3.81, 3.72, 33.05], [1.0, 12.63, 30.18], [1.72, 9.36, 30.1], [0.7, 5.52, 30.38], [-1.7, 5.26, 30.26], [0.37, 10.79, 28.82], [1.3, 7.36, 28.86], [-2.1, 3.5, 28.56], [-2.29, 7.1, 28.83], [3.03, 7.34, 27.04], [3.25, 9.84, 27.05], [-3.91, 6.48, 27.24], [-0.52, 7.88, 27.45]], "largest_force_eV_per_A": 0.057}, "notes_on_the_results": {"warnings": ["The joined cell has rearranged, moving an atom of As in GeAsSe by 1.5 Å, and another search could end elsewhere."]}, "run_times": ["structure search with the learned potential PET-MAD and D3 (243 atoms): 706 s on 16 vCPUs (AMD EPYC).", "r²SCAN+rVV10 potentials and edges of a bulk crystal in our DFT code, 2 runs (14 to 24 atoms): 5 to 32 s each on 16 vCPUs (AMD EPYC, Intel Xeon).", "HSE06 band edges of a bulk crystal in our DFT code (14 atoms): 16 s on 16 vCPUs (AMD EPYC).", "HSE06 band edges of a bulk crystal in our DFT code (24 atoms): 33 s on 60 vCPUs (Intel Xeon).", "r²SCAN+rVV10 relaxation of a slab in our DFT code, 3 runs (96 to 243 atoms): 94 to 1,297 s each on 16 vCPUs (AMD EPYC).", "r²SCAN+rVV10 single point of a slab in our DFT code, 3 runs (96 to 243 atoms): 38 to 182 s each on 16 vCPUs (AMD EPYC, Intel Xeon)."]}